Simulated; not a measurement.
{"series": "Pairs of Si on a site of Al with a defect on a site of Al in wurtzite AlN, at the charge 0", "what_changes": "the partner", "about": "These values are gathered from the members' own records, and the series may have further members that aren't given here. A pair of members is compared in the methods that have both. The methods disagree on it if two put it in opposite orders, each by more than any stated margin, and it's otherwise too close to tell if one is within that margin. Signs are counted likewise. A percentage is null where the mean size is within the margin. Agreement between methods doesn't show that they're right.", "quantities": [{"quantity": "the relaxation volume, in Å³", "methods_and_checks": ["Plane-wave PAW DFT, from supercells' stresses, with each method on its own lattice. Against measurements, and as a share of their mean size, HSE06 missed the volumes of 12 dopants in Si, Ge, GaAs and diamond by 20% on average, the pressure shifts of 16 levels in Si, Ge, GaAs and InP by 19%, and the traceless dipoles of 6 defects in Si and diamond by 26%, with every clear sign right. Most of those levels' shifts are largely the band's own. No other host was checked, and so no oxide or nitride."], "members": [{"member": "B on a site of Al", "HSE06": -7.7, "DD-r²SCAN": -7.5, "r²SCAN": -7.5}, {"member": "Be on a site of Al", "HSE06": -7.7, "DD-r²SCAN": -7.5, "r²SCAN": -7.6}, {"member": "Ca on a site of Al", "HSE06": 8.6, "DD-r²SCAN": 8.6, "r²SCAN": 8.7}, {"member": "Ge on a site of Al", "HSE06": 4.9, "DD-r²SCAN": 4.8, "r²SCAN": 5.2}, {"member": "Hf on a site of Al", "HSE06": 7.8, "DD-r²SCAN": 7.8, "r²SCAN": 8.0}, {"member": "Li on a site of Al", "HSE06": -0.5, "DD-r²SCAN": -0.4, "r²SCAN": -0.7}, {"member": "Mg on a site of Al", "HSE06": 1.0, "DD-r²SCAN": 1.0, "r²SCAN": 1.0, "HSEsol": 1.0}, {"member": "Sc on a site of Al", "HSE06": 5.6, "DD-r²SCAN": 5.7, "r²SCAN": 5.8}, {"member": "Si on a site of Al", "HSE06": 0.7, "DD-r²SCAN": 0.7, "r²SCAN": 0.9}, {"member": "Ti on a site of Al", "HSE06": 3.3, "DD-r²SCAN": 3.7, "r²SCAN": 3.1}, {"member": "Y on a site of Al", "HSE06": 10.6, "DD-r²SCAN": 10.7, "r²SCAN": 10.9}, {"member": "Zn on a site of Al", "HSE06": 0.2, "DD-r²SCAN": 0.1, "r²SCAN": 0.1}, {"member": "Zr on a site of Al", "HSE06": 6.9, "DD-r²SCAN": 7.3, "r²SCAN": 7.3}, {"member": "a vacancy of Al", "HSE06": 0.5, "DD-r²SCAN": 0.6, "r²SCAN": -0.3}], "agreement": {"margin": 0.7, "all methods": {"on_each_member's_sign": {"agree": 10, "disagree": 0, "too_close_to_tell": 4}, "on_each_pair's_order": {"agree": 80, "disagree": 0, "too_close_to_tell": 11}}, "DD-r²SCAN against HSE06": {"on_each_member's_sign": {"agree": 10, "disagree": 0, "too_close_to_tell": 4}, "on_each_pair's_order": {"agree": 82, "disagree": 0, "too_close_to_tell": 9}, "mean_difference": 0.1, "mean_absolute_difference_as_percent_of_the_mean_size": 2.7, "mean_absolute_difference_in_changes_between_members_as_percent_of_their_mean_size": 2.8}, "r²SCAN against HSE06": {"on_each_member's_sign": {"agree": 10, "disagree": 0, "too_close_to_tell": 4}, "on_each_pair's_order": {"agree": 80, "disagree": 0, "too_close_to_tell": 11}, "mean_difference": 0.05, "mean_absolute_difference_as_percent_of_the_mean_size": 5.0, "mean_absolute_difference_in_changes_between_members_as_percent_of_their_mean_size": 5.0}}}]}